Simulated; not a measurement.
{"title": "Ordered monolayers of R–CH=CH₂ (R = undec-10-enyl) on Si(100)-(2×1), with one H on each dimer atom", "method": "Plane-wave PAW DFT in VASP 6.6.1, at 0 K with no vibrations. rev-vdW-DF2 relaxed the structures, and r²SCAN+rVV10, optB88-vdW and BEEF-vdW are single points on those. The three vdW-DFs use VASP's recommended PAW datasets at 500 eV, and r²SCAN+rVV10 harder ones at 600 eV. The single points have real-space projectors, a dipole correction and on a metal a finer mesh of k-points than the relaxations. Smearing is Gaussian, of 0.15 eV on a metal and otherwise 0.03, and energies are extrapolated to none. At each density, rigid molecules with extended chains were packed from random starts, the learned potential PET-MAD-S with D3 relaxed and varied the best of those, and DFT relaxed the lowest few. The free molecule is the lowest of up to four conformers, with its chain extended.", "known_errors": "This kind of calculation missed our marks against measured monolayers, each of which was compared at its measured density, or else at the one with the lowest energy per molecule. For 33 layers the change of work function was off by 0.5 to 0.6 eV (69 to 87%, by the functional), mostly too negative, which is about as poor as guessing one value. Only 8 of those were measured from a clean face, and there rev-vdW-DF2 was off by 0.4 eV (56%). The tilts of 22 were off by 23° (109%), mostly too large. The thicknesses of 13 were off by 18%, and the densities of 18 by 19%, both mostly too small. The energies are unchecked. A second, harder search of 55 random layers found a packing over 0.1 eV lower for 3 of them, by up to 0.3 eV (16%). It moved their changes of work function, which depend strongly on the packing, by about 0.14 eV (12%) on average, and by up to 1.6 eV. Finer k-points moved 16 layers' energies by at most 0.02 eV (0.3% on average). The layer is a perfect crystal with at most three molecules in its cell, on a flat face. So small a cell can space the heads unevenly, which overstates a layer's crowding. A real layer has disordered chains, domains and pinholes, and may rebuild the face, as thiolates do on Cu, Ag and Au by binding adatoms. The search started from the stated form of the head, with acidic protons free to move, so another form may be lower. No barrier to forming the layer, or to its falling apart, was calculated. The energies leave out the entropy that a gas loses on binding, and any solvent, so they don't by themselves say which density forms. ", "face": {"name": "Si(100)-(2×1), with one H on each dimer atom", "made": "The slab was cut from the bulk crystal, with 7 atomic layers and an H-capped back. The lowest 2 layers and their H are held. It keeps the lattice constants of r²SCAN+rVV10, and was relaxed again in each layer's own cell.", "caveat": "This is the flat monohydride, whereas a wafer that was last cleaned in HF is rougher and richer in H."}, "molecule": {"formula": "C₁₃H₂₄", "smiles": "C=CCCCCCCCCCC=C", "R": "undec-10-enyl"}, "equation": "Si–H* + R–CH=CH₂ → Si–CH₂CH₂R*", "notation": "* marks what is on the face, and a negative energy is downhill from the clean face and the gas. A tilt is from the face's normal, and the thickness runs from the clean face's highest atom to each molecule's highest, both other than H, and is averaged over the cell's molecules. The change of work function is that of the vacuum level over the face, against that under the slab. It leaves out band bending.", "layers": [{"molecules_per_nm²": 3.38, "area_per_molecule_Å²": 29.5, "molecules_in_the_cell": 2, "k_points": "2×3", "energy_of_the_equation_per_molecule_eV": {"rev-vdW-DF2": -2.27, "r²SCAN+rVV10": -2.38, "optB88-vdW": -2.64, "BEEF-vdW": -1.73}, "energy_per_area_in_rev-vdW-DF2_eV_per_nm²": -7.7, "change_of_work_function_eV": {"rev-vdW-DF2": -0.54, "r²SCAN+rVV10": -0.52, "optB88-vdW": -0.53, "BEEF-vdW": -0.54}, "tilt_of_each_tail_degrees": [57, 57], "thickness_Å": 10.2, "gauche_bonds_within_the_cell's_tails": 0, "each_molecule's_bonds_to_the_face_Å": ["C–Si 1.92", "C–Si 1.92"], "packings_relaxed_with_the_potential": 80, "DFT's_other_packings_above_it_eV_per_molecule": [0.07, 0.08]}], "structure_of_one_layer": {"molecules_per_nm²": 3.38, "cell_Å": [[8.154, -2.718, 0.0], [5.436, 5.436, 0.0], [0.0, 0.0, 48.0]], "atoms_Å": ["Si -0.00 -0.00 1.93 held", "H 4.63 4.63 1.01 held", "H 0.81 0.81 1.01 held", "Si 5.44 0.00 1.93 held", "H 4.63 -0.80 1.00 held", "H 6.24 0.80 1.00 held", "Si 4.08 1.36 3.29 held", "Si 9.51 1.36 3.29 held", "Si 2.74 -0.02 4.65", "Si 8.13 0.02 4.66", "Si 4.07 -1.35 6.10", "Si 1.36 1.35 5.94", "Si 8.14 2.73 7.50", "Si 0.00 -0.01 7.27", "Si 6.87 -1.41 8.73", "Si 3.99 1.43 8.79", "Si 11.40 2.23 9.93", "H 11.07 2.58 11.35", "Si 2.19 0.51 10.02", "Si 2.72 2.72 1.93 held", "H 1.91 1.91 1.01 held", "H 3.52 3.52 1.01 held", "Si 8.15 2.72 1.93 held", "H 7.35 1.91 1.00 held", "H 8.96 3.52 1.00 held", "Si 6.79 4.08 3.29 held", "Si 6.79 -1.36 3.29 held", "Si 5.46 2.70 4.65", "Si 10.85 2.74 4.66", "Si 6.79 1.36 6.10", "Si 4.08 4.07 5.94", "Si 5.42 0.02 7.50", "Si 2.72 2.71 7.27", "Si 9.59 1.31 8.73", "Si 6.71 4.15 8.79", "Si 8.68 -0.49 9.93", "H 8.35 -0.14 11.35", "Si 4.91 3.22 10.02", "C 2.41 0.02 11.86", "C 3.20 -1.28 12.07", "C 3.15 -1.82 13.51", "C 3.96 -3.11 13.66", "C 3.93 -3.74 15.06", "C 4.75 -5.02 15.13", "C 4.79 -5.65 16.53", "C 5.57 -6.96 16.57", "C 5.66 -7.57 17.97", "C 6.40 -8.91 18.01", "C 6.49 -9.51 19.42", "C 7.12 -10.88 19.43", "C 8.15 -11.25 20.19", "H 2.88 0.86 12.42", "H 1.39 -0.07 12.27", "H 2.81 -2.06 11.39", "H 4.25 -1.12 11.77", "H 2.10 -1.99 13.80", "H 3.53 -1.05 14.21", "H 5.01 -2.91 13.39", "H 3.60 -3.85 12.92", "H 2.88 -3.95 15.35", "H 4.31 -3.01 15.80", "H 5.78 -4.82 14.79", "H 4.34 -5.76 14.41", "H 3.76 -5.82 16.89", "H 5.24 -4.93 17.24", "H 6.60 -6.80 16.19", "H 5.11 -7.69 15.88", "H 6.14 -6.86 18.66", "H 4.63 -7.71 18.37", "H 5.90 -9.63 17.34", "H 7.42 -8.78 17.60", "H 5.47 -9.58 19.83", "H 7.05 -8.84 20.09", "H 6.67 -11.61 18.76", "H 8.54 -12.27 20.15", "H 8.64 -10.56 20.88", "C 5.13 2.74 11.86", "C 5.92 1.44 12.07", "C 5.87 0.90 13.51", "C 6.68 -0.39 13.66", "C 6.65 -1.02 15.05", "C 7.47 -2.31 15.13", "C 7.51 -2.93 16.52", "C 8.30 -4.25 16.57", "C 8.37 -4.86 17.97", "C 9.12 -6.19 18.01", "C 9.21 -6.80 19.42", "C 9.84 -8.16 19.43", "C 10.87 -8.53 20.20", "H 5.59 3.58 12.42", "H 4.11 2.64 12.27", "H 5.53 0.66 11.39", "H 6.97 1.60 11.77", "H 4.82 0.72 13.80", "H 6.25 1.67 14.21", "H 7.73 -0.19 13.39", "H 6.32 -1.13 12.92", "H 5.60 -1.23 15.35", "H 7.03 -0.30 15.80", "H 8.50 -2.10 14.79", "H 7.06 -3.04 14.41", "H 6.48 -3.11 16.88", "H 7.96 -2.21 17.23", "H 9.32 -4.08 16.18", "H 7.83 -4.98 15.88", "H 8.86 -4.14 18.66", "H 7.35 -5.00 18.37", "H 8.61 -6.91 17.34", "H 10.14 -6.06 17.60", "H 8.19 -6.86 19.83", "H 9.77 -6.12 20.09", "H 9.39 -8.90 18.75", "H 11.26 -9.55 20.16", "H 11.35 -7.84 20.88"]}, "run_times": ["rev-vdW-DF2 relaxation of a molecule in VASP, with the learned potential PET-MAD-S choosing the steps, 3 runs (37 atoms): 361 to 1,337 s each on 32 vCPUs (AMD EPYC).", "single points of a molecule in VASP, in rev-vdW-DF2, optB88-vdW, BEEF-vdW (37 atoms): 416 s on 32 vCPUs (AMD EPYC).", "single points of a molecule in VASP, in r²SCAN+rVV10 (37 atoms): 429 s on 32 vCPUs (AMD EPYC).", "search over packings with the learned potential PET-MAD-S and D3 (114 atoms): 556 s on 32 vCPUs (Intel Xeon).", "rev-vdW-DF2 relaxation in VASP, with the learned potential PET-MAD-S choosing the steps, 3 runs (114 atoms): 579 to 700 s each on 32 vCPUs (AMD EPYC).", "rev-vdW-DF2 relaxation in VASP, with the learned potential PET-MAD-S choosing the steps, 3 runs (40 atoms): 523 to 716 s each on 16 vCPUs (AMD EPYC).", "single points in VASP, in rev-vdW-DF2, optB88-vdW, BEEF-vdW (114 atoms): 350 s on 32 vCPUs (AMD EPYC).", "single points in VASP, in r²SCAN+rVV10, 2 runs (40 to 114 atoms): 391 to 644 s each on 32 vCPUs (AMD EPYC).", "single points in VASP, in rev-vdW-DF2, with spin (114 atoms): 481 s on 32 vCPUs (AMD EPYC).", "single points in VASP, in rev-vdW-DF2, optB88-vdW, BEEF-vdW (40 atoms): 577 s on 16 vCPUs (AMD EPYC)."]}